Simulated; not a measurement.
{"formula": "Fr2PdH4", "space_group": "P4_2/mnm", "property": "effective masses", "method": {"name": "r²SCAN+rVV10 without spin–orbit coupling or phonons, as the bare bands' conductivity masses, averaged over each edge's carriers at 300 K", "program": "The DFT code and BoltzTraP2 26.3.1"}, "notes": ["A carrier's mass is the harmonic mean over directions.", "The distance to the next band is the least at one k-point, among the states within 0.1 eV of the edge.", "Spin–orbit coupling on its heavy atoms can change the masses markedly.", "The remaining notes are on the crystal's structure and ground state.", "Nearly all the compounds of Fr from which the hull is built are copies of like elements' compounds, so a missing competing phase is likelier than usual.", "The gap in r²SCAN+rVV10 is typically 20 to 30% too narrow, by our tests."], "caution": "Some of these results are doubtful; see the notes after them.", "structure": {"cell": {"a": 6.254, "c": 8.87}, "sites": [["Fr", "4d", 0, 0.5, 0.25], ["Pd", "2a", 0, 0, 0], ["H", "4e", 0, 0, 0.1857], ["H", "4f", 0.1864, 0.1864, 0]], "relaxed_in": "r²SCAN+rVV10", "starting_structure": "a guess, made by putting other elements into another crystal's structure, with its cell estimated from like compounds, by learned potentials and a fit to DFT's volumes"}, "values": {"electron_mass_mₑ": 1.3, "electron_masses_by_direction_mₑ": {"in the ab plane": 3.4, "along c": 0.6}, "electron_density_of_states_mass_mₑ": 2.1, "effective_density_of_conduction_states_at_300_K_per_cm3": 7.4e+19, "conduction_bottom_at": "Γ", "distance_to_the_next_conduction_band_eV": 0.16, "hole_mass_mₑ": 8.4, "hole_masses_by_direction_mₑ": {"in the ab plane": 12, "along c": 5.2}, "hole_density_of_states_mass_mₑ": 11, "effective_density_of_valence_states_at_300_K_per_cm3": 9.3e+20, "valence_top_at": "Γ", "distance_to_the_next_valence_band_eV": 0.0}, "ground_state": {"method": "r²SCAN+rVV10", "program": "dft", "energy_above_hull_meV_per_atom": 0, "magnetic_order": "none"}, "notes_on_the_results": {"on_the_method": {"known_error": "We have no test on bands as narrow as its holes', whose masses depend strongly on the functional, and whose real carriers often hop as small polarons, while in our tests the electrons' masses of 12 semiconductors were 8% off HSE06's."}}, "run_times": {"this_property": ["r²SCAN+rVV10 single point with band energies, 3 runs (14 atoms, 36 k-points): from 22 s (bands at 24 k-points) to 29 s (bands at 10 k-points) on 4 vCPUs, summing to 74 s.", "r²SCAN+rVV10 single point with band energies, 4 runs (14 atoms, 36 k-points): from 16 s (bands at 243 k-points) to 39 s (bands at 320 k-points) on 16 vCPUs, summing to 1.8 min.", "BoltzTraP2, band interpolation and Boltzmann transport (14 atoms, 8 bands, 382 irreducible k-points): 7 s on 4 vCPUs (Intel Xeon).", "Together these used 34 vCPU-minutes."]}}